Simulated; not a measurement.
{"formula": "La3NpO8", "space_group": "Cmcm", "property": "orbital make-up of the electronic states", "method": {"name": "r²SCAN, with Löwdin's projections of the states", "program": "our DFT code", "known_error": "In our tests on 61 crystals, our DFT code and VASP agreed within 0.05 eV on a centre and 1 point on a share nine times in ten, but another choice of orbitals often changes a share by 10 to 60% of itself, and typically moves a centre by 0.1 eV, or by 0.3 for an early metal's d and 0.7 for a metal's p."}, "notes": ["Our DFT code projects the states on free atoms' orbitals, made orthogonal by Löwdin's method, and our own script averages over energy, so counts and shares are approximate.", "A shell's centre is the mean energy of the middle 80% of its filled states, over all its element's atoms, and its marks are the means around their 10% and 90% points. Its count includes its share of the bonds, so a formally empty shell has one too.", "What a shell has below the lowest energy that is counted, as in the 2s bands of N, O and F, is left out, so its count can be short.", "Energies are from the valence-band top, and states are counted down to −12 eV. A shell may have gaps between its marks, so its centre is a mean and needn't be a level. Weight in a distant band can pull a mark far out, and the centre too.", "In reality the 5f states of Np are much changed by spin–orbit coupling and by correlation, which are left out, so their figures are only a rough guide.", "The shares of the highest filled and the lowest empty state are means over any states that are degenerate with them. Those within 0.3 eV can differ, since a flatter band nearby can outweigh that state.", "The rest of the states lies in shells that aren't named, such as most elements' outer s, or in no orbital, as between the atoms. Most metals' empty p shells aren't projected on, so their neighbours' counts and shares take in part of that weight.", "The d shells of La and Np are wide enough to take in part of the neighbours' states, so their weight in the filled states can be too high.", "The f shell of La is empty in the free atom, so its count is mixed in from other states, and its weight in the filled states depends much on the projection.", "The remaining notes are on the crystal's structure and ground state.", "Where empty 5f levels set the gap, that in r²SCAN can be far narrower than a hybrid functional's, and we haven't tested it against measurement.", "With spin–orbit coupling a gap in r²SCAN is usually too narrow, so it needn't be nearer the real one than the gap without."], "values": {"filled_shells": {"La 5d": {"electrons_per_atom": 1.1, "centre_eV": -2.15, "lower_mark_eV": -3.7, "upper_mark_eV": -0.8}, "La 4f": {"electrons_per_atom": 0.2, "centre_eV": -1.26, "lower_mark_eV": -2.9, "upper_mark_eV": -0.4}, "Np 6d": {"electrons_per_atom": 1.7, "centre_eV": -3.54, "lower_mark_eV": -4.0, "upper_mark_eV": -2.4}, "Np 5f": {"electrons_per_atom": 3.5, "centre_eV": -2.19, "lower_mark_eV": -3.2, "upper_mark_eV": -0.6}, "O 2p": {"electrons_per_atom": 4.6, "centre_eV": -1.9, "lower_mark_eV": -3.7, "upper_mark_eV": -0.5}}, "shares_within_0.3_eV_of_the_valence_band_top_percent": {"O 2p": 84, "Np 5f": 6, "La 5d": 2, "La 4f": 2, "the rest": 6}, "shares_within_0.3_eV_of_the_conduction_band_bottom_percent": {"Np 5f": 99, "O 2p": 1}, "shares_of_the_highest_filled_state_percent": {"O 2p": 82, "Np 5f": 10, "La 5d": 2, "La 4f": 1, "the rest": 6}, "shares_of_the_lowest_empty_state_percent": {"Np 5f": 99}}, "structure": {"cell": {"a": 8.875, "b": 12.499, "c": 6.471}, "sites": [["La", "4c", 0, 0.1024, 0.25], ["La", "8g", 0.2182, 0.3922, 0.25], ["Np", "4c", 0, 0.6842, 0.25], ["O", "4c", 0, 0.5245, 0.25], ["O", "4c", 0, 0.8428, 0.25], ["O", "8e", 0.1622, 0, 0], ["O", "8f", 0, 0.3076, 0.0564], ["O", "8g", 0.2295, 0.6947, 0.25]], "relaxed_in": "r²SCAN", "starting_structure": "a guess, made by putting other elements into another crystal's structure, and relaxing or resizing it with learned potentials"}, "ground_state": {"method": "r²SCAN", "program": "our DFT code", "energy_above_hull_meV_per_atom": 29, "magnetic_order": "none"}, "run_times": {"this_property": ["Our DFT code, r²SCAN single point with density of states (24 atoms, 4×4×4 k-mesh, 576-point k-mesh for the density of states): 60 s on 16 vCPUs (Intel Xeon)."]}}